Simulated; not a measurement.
{"material": "Fm-3m KCl(110) on I4/m Ga₂Te₅(101)", "family": "junctions of semiconductors and insulators", "design": {"substrate": "Ga2Te5", "film": "KCl", "fit": 1}, "method": "One abrupt interface between two stoichiometric slabs in vacuum, at 0 K, with the film strained to the substrate. Indices are on the axes of each space group's standard setting. Each crystal was relaxed beforehand in r²SCAN+rVV10 in VASP. The learned potential PET-MAD ranked its faces and endings, and with D3 chose the arrangement, and but for magnetic metals and some other magnets set the film's thinning and inner displacements and each slab's far face, which DFT holds as they are. r²SCAN+rVV10 in our DFT code (PAW, 480 eV, dipole correction) relaxed up to 6 Å on each side of the interface, and the same atoms of each slab alone, for up to three pairs of endings. The values are those of the pair with the highest work of separation less the cost of its two cuts, which is the potential's less what the bare slabs gain in DFT. Band edges are those of the unstrained bulk crystals in HSE06, plus any spin–orbit shift from r²SCAN in VASP, lined up by the atoms' potentials in each slab's middle, and followed to the interface along any field there.", "check_against_measurements": {"summary": "The valence offsets were compared with published measurements on 103 pairs, whatever face was measured, and the conduction offsets on 40, many of them derived from measured gaps. They were 0.91 and 0.93 eV off (root mean square). Half of the valence offsets were within 0.38 eV, but 19 missed by over 1 eV, and the worst by 3.9 eV. Sorted afterwards, those with a face that is said to be made neutral by a partly filled plane, or with a warning of a field, did no better than predicting no change, and those with a gap of over 6 eV were about 1.2 eV off. The work and the dipole are unchecked. About a fifth of the library was added after this comparison: most of its magnets, ordered alloys and semimetals, every crystal of over 24 atoms, and those with Pr, Nd or a noble gas.", "properties": {"valence offset": {"bar": "missed, with a mean error in a change of 0.92 eV, against a bar of 0.35 and 1.76 for predicting no change", "least_change_taken_as_resolved": "0.95 eV"}, "conduction offset": {"bar": "missed, with a mean error in a change of 0.70 eV, against a bar of 0.35 and 1.42 for predicting no change", "least_change_taken_as_resolved": "0.95 eV"}}}, "known_limit": "Our DFT code often warns that a k-mesh, which is shifted off Γ, lacks the crystal's symmetry. For 107 bulk crystals with that warning, the HSE06 gaps were within 0.1 eV of VASP's. Its effect on the slabs is untested.", "warnings": ["Nothing tests how far the two crystals would react in time, or whether this interface could be grown. Other faces, endings or oxygen contents can give very different values."], "caution": "Some of these results are doubtful; see the notes after them.", "substrate": {"formula": "Ga2Te5", "space_group": "I4/m", "lattice_lengths_A": [8.016, 8.016, 6.861], "face": "(101)", "cells_in_the_ending": 1, "outer_planes_before_relaxing": "Te, Ga at 0.4 Å, Te at 0.8 Å, Te at 1.7 Å", "on_the_relaxed_bare_face": "each element's outermost atom lies at a depth of 0.0 Å for Te and 1.4 Å for Ga", "hse06_gap_eV": 1.5, "r2scan_rvv10_gap_without_spin_orbit_coupling_eV": 1.18, "spin_orbit_coupling_included": true, "bare_ionisation_energy_eV": 5.44, "bare_electron_affinity_eV": 3.94}, "film": {"formula": "KCl", "space_group": "Fm-3m", "lattice_lengths_A": [6.24, 6.24, 6.24], "face": "(110)", "cells_in_the_ending": 1, "outer_planes_before_relaxing": "KCl, KCl at 2.2 Å", "on_the_relaxed_bare_face": "each element's outermost atom lies at a depth of 0.0 Å for Cl and 0.1 Å for K", "note": "The lattice lengths are the unstrained crystal's, and the bare levels the strained film's.", "hse06_gap_eV": 6.59, "r2scan_rvv10_gap_without_spin_orbit_coupling_eV": 5.81, "spin_orbit_coupling_included": false, "bare_ionisation_energy_eV": 7.22, "bare_electron_affinity_eV": 0.63}, "fit": "3 cells of KCl(110) on 2 of Ga₂Te₅(101), with [1-1-2] along [010], in 84.6 Å² and 124 atoms; the film is strained by +4.9% and −2.4% in the plane and −0.3% along its normal", "values": {"valence_offset_eV": -2.78, "conduction_offset_eV": 2.32, "work_of_separation_J_per_m2": 0.28, "shortest_distance_across_A": 2.28, "interface_dipole_eV": -1.0, "alignment": "straddling (type I), with the lower conduction edge in Ga₂Te₅ and the higher valence edge in Ga₂Te₅"}, "standard_errors": {}, "definitions": {"valence_offset_eV": "The film's valence edge less the substrate's.", "conduction_offset_eV": "The film's conduction edge less the substrate's.", "work_of_separation_J_per_m2": "The energy to part the interface into two relaxed slabs, with the film still strained.", "shortest_distance_across_A": "The shortest distance between an atom of the substrate and one of the film.", "interface_dipole_eV": "How far joining raises the film's levels against the substrate's, from where a common vacuum level puts them."}, "search": ["the learned potential PET-MAD, with D3's dispersion, relaxed 32 placings, and has a work of separation of 0.29 J/m² for this one", "Ga₂Te₅ ends, before relaxing and in one cell of its face, in Te, Ga at 0.4 Å, Te at 0.8 Å, Te at 1.7 Å", "KCl ends, before relaxing and in one cell of its face, in KCl, KCl at 2.2 Å"], "other_endings": [], "bonding": "shortest distance across 2.28 Å (Cl–Ga, the film's atom first); contacts within 1.17 times their covalent radii and 0.7 Å of both atoms' shortest: Cl–Ga 1.2 per nm² at 2.28 Å, K–Te 7.1 per nm² at 3.43–3.82 Å", "structure": {"cell_A": [[-4.849, 6.383, 0.0], [-8.402, -6.383, 0.0], [0.0, 0.0, 60.48]], "symbols": "Te Ga Te Te Te Ga Te Te Ga Te Te Te Ga Te Te Ga Te Te Te Ga Te Te Ga Te Te Te Ga Te Te Ga Te Te Te Ga Te Te Ga Te Te Te Ga Te Te Ga Te Te Te Ga Te Te Ga Te Te Te Ga Te Te Ga Te Te Te Ga Te Te Ga Te Te Te Ga Te K Cl K Cl K Cl K Cl K Cl K Cl K Cl K Cl K Cl K Cl K Cl K Cl K Cl K Cl K Cl K Cl K Cl K Cl K Cl K Cl K Cl K Cl K Cl K Cl K Cl K Cl K Cl", "substrate_atoms": 70, "positions_from_the_learned_potential_A": [[-11.58, -1.9, 7.91], [-4.32, 2.76, 9.35], [-8.48, -4.59, 8.91], [-9.39, -1.82, 9.71], [-3.3, 0.95, 10.94], [-5.91, 0.62, 11.17], [-4.94, 4.56, 11.58], [-8.64, -4.7, 13.41], [-7.68, -0.8, 13.82], [-10.29, -1.07, 14.16], [-4.37, 1.71, 15.13], [-5.07, 4.5, 16.09], [-9.46, -2.15, 16.43], [-1.87, 1.75, 16.85], [-10.42, -1.02, 18.62], [-2.83, 2.88, 19.04], [-5.44, 2.61, 19.38], [-7.92, -0.98, 20.34], [-2.0, 1.8, 21.31], [-4.61, 1.53, 21.64], [-12.05, -0.95, 22.06], [-5.57, 2.67, 23.83], [-6.39, 0.18, 24.25], [-9.0, -0.09, 24.59], [-3.07, 2.7, 25.55], [-12.18, -0.9, 26.52], [-8.16, -1.17, 26.86], [-8.98, -3.65, 27.27], [-9.11, -0.05, 29.02], [-9.87, -2.48, 29.47], [-4.11, 3.55, 29.62], [-6.53, -0.12, 30.87], [-9.16, -3.72, 31.74], [-3.14, 1.71, 31.21], [-4.35, 0.11, 32.71], [-4.95, -1.9, 7.91], [-6.09, -3.63, 9.35], [-6.7, 1.8, 8.91], [-2.77, -1.82, 9.71], [-9.92, 0.95, 10.94], [-7.69, -5.76, 11.17], [-6.72, -1.83, 11.58], [-6.87, 1.68, 13.41], [-1.06, -0.8, 13.82], [-3.67, -1.07, 14.16], [-6.15, -4.67, 15.13], [-6.85, -1.88, 16.09], [-2.83, -2.15, 16.43], [-8.5, 1.75, 16.85], [-3.79, -1.02, 18.62], [-4.61, -3.5, 19.04], [-7.22, -3.77, 19.38], [-1.3, -0.98, 20.34], [-8.62, 1.8, 21.31], [-6.39, -4.85, 21.64], [-5.42, -0.95, 22.06], [-7.35, -3.72, 23.83], [-13.01, 0.18, 24.25], [-2.37, -0.09, 24.59], [-4.85, -3.68, 25.55], [-5.55, -0.9, 26.52], [-1.54, -1.17, 26.86], [-7.2, 2.73, 27.27], [-2.48, -0.18, 29.15], [-8.18, 3.73, 29.54], [-5.93, -2.93, 29.94], [-13.09, -0.17, 30.87], [-7.27, 2.71, 31.77], [-9.85, 2.28, 32.14], [-10.69, -0.13, 32.51], [-2.39, -1.68, 52.51], [-2.6, 1.51, 52.57], [-4.81, 1.52, 50.45], [-4.6, -1.68, 50.44], [-2.39, -1.68, 48.22], [-2.6, 1.51, 48.22], [-4.81, 1.51, 46.02], [-4.59, -1.68, 46.02], [-2.39, -1.68, 43.82], [-2.6, 1.51, 43.82], [-4.81, 1.51, 41.62], [-4.59, -1.68, 41.62], [-2.37, -1.71, 39.42], [-2.57, 1.53, 39.46], [-4.78, 1.35, 37.27], [-4.61, -1.73, 37.36], [-2.59, -1.8, 35.05], [-2.37, 1.21, 35.27], [-6.81, -1.68, 52.51], [-7.01, 1.51, 52.57], [-9.22, 1.52, 50.45], [-9.01, -1.68, 50.44], [-6.8, -1.68, 48.22], [-7.02, 1.51, 48.22], [-9.23, 1.51, 46.02], [-9.01, -1.68, 46.02], [-6.8, -1.68, 43.82], [-7.02, 1.51, 43.82], [-9.23, 1.51, 41.62], [-9.01, -1.68, 41.62], [-6.86, -1.66, 39.36], [-7.04, 1.49, 39.44], [-9.24, 1.57, 37.21], [-9.16, -1.68, 36.96], [-7.66, -1.04, 34.23], [-6.99, 1.63, 35.28], [-11.22, -1.68, 52.51], [-6.58, -4.87, 52.57], [-8.79, -4.87, 50.45], [-5.03, 4.7, 50.44], [-11.22, -1.68, 48.22], [-6.59, -4.87, 48.22], [-8.8, -4.87, 46.02], [-5.03, 4.7, 46.02], [-11.22, -1.68, 43.82], [-6.59, -4.87, 43.82], [-8.8, -4.87, 41.62], [-5.03, 4.7, 41.62], [-11.22, -1.7, 39.39], [-6.57, -4.89, 39.41], [-8.75, -4.87, 37.33], [-5.01, 4.69, 37.17], [-3.12, 4.01, 34.93], [-5.51, -3.14, 34.16]], "relaxed_positions_A": [[-11.58, -1.9, 7.91], [-4.32, 2.76, 9.35], [-8.48, -4.59, 8.91], [-9.39, -1.82, 9.71], [-3.3, 0.95, 10.94], [-5.91, 0.62, 11.17], [-4.94, 4.56, 11.58], [-8.64, -4.7, 13.41], [-7.68, -0.8, 13.82], [-10.29, -1.07, 14.16], [-4.37, 1.71, 15.13], [-5.07, 4.5, 16.09], [-9.46, -2.15, 16.43], [-1.87, 1.75, 16.85], [-10.42, -1.02, 18.62], [-2.83, 2.88, 19.04], [-5.44, 2.61, 19.38], [-7.92, -0.98, 20.34], [-2.0, 1.8, 21.31], [-4.61, 1.53, 21.64], [-12.05, -0.95, 22.06], [-5.57, 2.67, 23.83], [-6.39, 0.18, 24.25], [-9.0, -0.09, 24.59], [-3.07, 2.7, 25.55], [-12.18, -0.9, 26.52], [-8.16, -1.17, 26.86], [-8.98, -3.65, 27.27], [-9.15, -0.04, 29.0], [-9.87, -2.48, 29.48], [-4.11, 3.53, 29.63], [-6.52, -0.11, 30.86], [-9.16, -3.73, 31.75], [-3.14, 1.73, 31.24], [-4.36, 0.11, 32.71], [-4.95, -1.9, 7.91], [-6.09, -3.63, 9.35], [-6.7, 1.8, 8.91], [-2.77, -1.82, 9.71], [-9.92, 0.95, 10.94], [-7.69, -5.76, 11.17], [-6.72, -1.83, 11.58], [-6.87, 1.68, 13.41], [-1.06, -0.8, 13.82], [-3.67, -1.07, 14.16], [-6.15, -4.67, 15.13], [-6.85, -1.88, 16.09], [-2.83, -2.15, 16.43], [-8.5, 1.75, 16.85], [-3.79, -1.02, 18.62], [-4.61, -3.5, 19.04], [-7.22, -3.77, 19.38], [-1.3, -0.98, 20.34], [-8.62, 1.8, 21.31], [-6.39, -4.85, 21.64], [-5.42, -0.95, 22.06], [-7.35, -3.72, 23.83], [-13.01, 0.18, 24.25], [-2.37, -0.09, 24.59], [-4.85, -3.68, 25.55], [-5.55, -0.9, 26.52], [-1.54, -1.17, 26.86], [-7.2, 2.73, 27.27], [-2.49, -0.16, 29.14], [-8.18, 3.74, 29.53], [-5.93, -2.93, 29.92], [-13.09, -0.17, 30.89], [-7.29, 2.7, 31.77], [-9.87, 2.29, 32.12], [-10.7, -0.12, 32.51], [-2.39, -1.68, 52.51], [-2.6, 1.51, 52.57], [-4.81, 1.51, 50.45], [-4.6, -1.68, 50.44], [-2.39, -1.68, 48.22], [-2.61, 1.51, 48.22], [-4.82, 1.51, 46.02], [-4.6, -1.68, 46.02], [-2.39, -1.68, 43.82], [-2.61, 1.51, 43.82], [-4.82, 1.51, 41.62], [-4.6, -1.68, 41.62], [-2.38, -1.7, 39.43], [-2.57, 1.53, 39.44], [-4.78, 1.35, 37.26], [-4.63, -1.73, 37.35], [-2.59, -1.8, 35.08], [-2.36, 1.22, 35.25], [-6.81, -1.68, 52.51], [-7.02, 1.51, 52.57], [-9.23, 1.51, 50.45], [-9.02, -1.68, 50.44], [-6.81, -1.68, 48.22], [-7.02, 1.51, 48.22], [-9.23, 1.51, 46.02], [-9.02, -1.68, 46.02], [-6.81, -1.68, 43.82], [-7.02, 1.51, 43.82], [-9.23, 1.51, 41.62], [-9.02, -1.68, 41.62], [-6.87, -1.66, 39.38], [-7.04, 1.49, 39.43], [-9.24, 1.57, 37.21], [-9.16, -1.67, 36.97], [-7.64, -1.04, 34.29], [-6.99, 1.64, 35.26], [-11.23, -1.68, 52.51], [-6.59, -4.88, 52.57], [-8.8, -4.87, 50.45], [-5.03, 4.7, 50.44], [-11.22, -1.68, 48.22], [-6.59, -4.88, 48.22], [-8.8, -4.88, 46.02], [-5.03, 4.7, 46.02], [-11.22, -1.68, 43.82], [-6.59, -4.88, 43.82], [-8.8, -4.88, 41.62], [-5.03, 4.7, 41.62], [-11.22, -1.7, 39.4], [-6.57, -4.89, 39.41], [-8.75, -4.87, 37.32], [-5.02, 4.7, 37.19], [-3.11, 4.03, 34.99], [-5.5, -3.13, 34.13]], "largest_force_eV_per_A": 0.039}, "notes_on_the_results": {"warnings": ["The joined cell has rearranged, moving an atom of Cl in KCl by 2.2 Å, and another search could end elsewhere."]}, "run_times": ["structure search with the learned potential PET-MAD and D3 (124 atoms): 207 s on 16 vCPUs (AMD EPYC).", "r²SCAN+rVV10 potentials and edges of a bulk crystal in our DFT code, 2 runs (2 to 7 atoms): 7 to 8 s each on 16 vCPUs (AMD EPYC, Intel Xeon).", "HSE06 band edges of a bulk crystal in our DFT code, 2 runs (2 to 7 atoms): 7 to 8 s each on 16 vCPUs (AMD EPYC).", "r²SCAN+rVV10 relaxation of a slab in our DFT code, 3 runs (54 to 124 atoms): 32 to 264 s each on 16 vCPUs (Intel Xeon).", "r²SCAN+rVV10 single point of a slab in our DFT code, 3 runs (54 to 124 atoms): 36 to 218 s each on 16 vCPUs (Intel Xeon)."]}